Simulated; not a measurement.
{"property": "binding of a point defect to a dislocation", "host": "Ru", "host_structure": "hcp", "dislocation": "basal ⟨a⟩ edge dislocation", "burgers_vector": "1/3⟨11-20⟩, 2.69 Å long", "line": "⟨1-100⟩", "glide_plane": "(0001)", "defect": "Ni in place of Ru", "series": ["Substitutes for Ru, and its vacancy, at the basal ⟨a⟩ edge dislocation in Ru, by defect", "Ni in place of Ru at the dislocations of Ru, by dislocation", "Substitutional Ni at the basal ⟨a⟩ edge dislocation in hcp elements, by host"], "definition": "The defect's energy in the perfect crystal less that at its best place found at the core, each over the same cell without it, so that a positive value means attraction. The defect is defined by the atoms added and removed, and may take any shape.", "cell": "A periodic cell of 744 atoms, 9.3 Å long along the line, has two straight dislocations of opposite sign. Each lies 23 Å from the nearest other, and the cell was strained to cancel its mean normal stresses across the line, which leaves shear stresses of up to 1.7 GPa. Like dislocations repeat every 42 Å on a glide plane, which makes a split or spread core narrower than a lone one. One dislocation takes the defect.", "method": "Plane-wave PAW DFT in our DFT code, at 0 K, with no vibrations or spin–orbit coupling. Every run has a cutoff of 330 eV (the middle of its fade, and below the program's default for many elements), with our DFT code's larger frozen core for Ru, and Gaussian smearing of 0.25 eV. PBEsol relaxed the structures, at its own lattice. The values in r²SCAN and RPBE are single points on those, scaled to each one's own volume. Each supercell's energy follows our DFT code's search for lower electronic states, magnetic ones included. The reference is a perfect supercell of 256 atoms with the same length along the line. Forces are under 0.02 eV/Å, with the atoms over 11 Å across the line from the defect held, on a 1×1×2 k-mesh that is shifted by a quarter step. Half-shifted meshes of 2×2×6 and 3×3×7 in the two cells, run from the same moments with no new search, change PBEsol's binding by +0.01 eV, which is added to each method's value. They also decide between places within 0.08 eV.", "search": "At the core the learned potential PET-OMat made 47 relaxations, from unlike sites and from random leaps. DFT relaxed 6 structures: the lowest of those and some sites picked for their strain or bonding. The perfect crystal was searched likewise, with 1 in DFT.", "known_errors": "This kind of calculation narrowly missed its check against measurements. r²SCAN gave 9 of 13 bindings within a factor of 1.5 (median error 18%), while H in Al, N in Fe, O in Ta and Ag in Al were 36 to 70% too weak. Differences between like cases had 13 of 16 signs right, but a median error of 53%, where 50% was allowed. That covers only the hosts Al, Fe, Ni, Cu, Ag, Ta and W. In a test with embedded-atom potentials, this cell bound a vacancy 35% more strongly in Mg and 9% more strongly in Zr than a cell over twice as wide. In 5 DFT repeats, a line at least half as long again changed the binding by 0.015 eV (3%) on average. In 11 random cases, a search twice as wide and from another seed changed none by over 0.03 eV (3%). On nine bindings in Al, Cu, Mo and W, eight of them in smaller cells, r²SCAN in VASP differed by 0.012 eV (2%) on average, and by at most 0.035 eV (9%). On 27 in Al, Nb and Ta it differed by 0.029 eV (4%) on average, and most for Fe, whose moments differed too: by 0.12 eV (14%) in Ta, and by 0.23 eV in Nb, where our DFT code found no binding. In 58 tests of r²SCAN, PBEsol and RPBE on small cells, these settings gave forces within 0.5% of those at 600 eV with the default cores.", "binding_energy_eV": {"PBEsol": 0.86, "r²SCAN": 0.89, "RPBE": 0.78}, "agreement": "All find attraction. They span 0.11 eV, or 13% of their mean size.", "by_place": {"about": "PBEsol's binding at each unlike place that it relaxed, on the relaxations' mesh, plus the finer meshes' change of the best place's binding. So the other rows can be 0.1 eV off.", "columns": ["x from the core's middle (Å)", "y", "the clean site's volume (% over the crystal's)", "nearest atoms", "binding (eV)"], "rows": [[1.5, -0.5, -2.6, "11 Ru at 2.45–2.71 Å", 0.86], [-2.2, -0.5, -2.1, "11 Ru at 2.46–2.82 Å", 0.81], [-3.5, -0.4, -2.5, "11 Ru at 2.46–2.73 Å", 0.73], [-2.3, -2.6, -5.0, "12 Ru at 2.52–2.69 Å", 0.32], [3.3, 1.8, 12.0, "12 Ru at 2.55–3.18 Å", 0.16], [8.3, -10.9, -0.2, "12 Ru at 2.61–2.68 Å", 0.02, "between the dislocations"]]}, "structures_in_PBEsol": {"about": "Of the main states. Atoms are given in Å from the guest, with z along the line, and at the core y normal to (0001). The crystal's nearest neighbours are 2.66 Å apart. A Löwdin charge depends on its basis, and suits only a comparison of the two places.", "clean_core": {"atoms_unlike_the_crystal's_by_common_neighbour_analysis_in_4.66_ang_of_line": {"fcc": 4, "other": 10}}, "at_the_core": {"ang_from_the_core's_middle": 1.5, "side": "the extra half-plane's (compressed)", "clean_site's_Voronoi_volume_percent_over_the_crystal's": -2.6, "nearest_atoms": "11 Ru at 2.45–2.71 Å", "ang_off_its_site": 0.07, "host_atoms_that_moved_over_0.3_bonds": 0, "Lowdin_charge_e": 0.42, "moment_added_to_the_cell_muB": 0.0, "atoms": ["Ni 0.00 0.00 0.00", "Ru -2.45 0.03 -0.02", "Ru 2.44 0.15 0.07", "Ru 0.27 2.27 1.12", "Ru 0.05 -2.08 -1.47", "Ru -1.22 -2.09 0.83", "Ru 1.22 0.05 -2.26", "Ru -1.21 0.06 2.29", "Ru 1.33 -2.06 0.86", "Ru 1.24 0.04 2.35", "Ru -1.25 0.09 -2.38", "Ru -0.89 2.27 -1.20", "Ru 1.88 2.35 -1.31", "Ru -2.47 2.32 1.11", "Ru -2.50 -2.08 -1.50", "Ru 2.63 -1.98 -1.44", "Ru 0.06 -2.08 3.17"]}, "in_the_perfect_crystal": {"nearest_atoms": "12 Ru at 2.62–2.68 Å", "ang_off_its_site": 0.0, "host_atoms_that_moved_over_0.3_bonds": 0, "Lowdin_charge_e": 0.43, "moment_added_to_the_cell_muB": 0.0, "atoms": ["Ni 0.00 0.00 0.00", "Ru 0.00 2.13 1.53", "Ru 0.00 -2.13 1.53", "Ru 1.33 2.12 -0.77", "Ru 1.33 -2.12 -0.77", "Ru -1.33 -2.12 -0.77", "Ru -1.33 2.13 -0.77", "Ru -2.68 0.00 0.00", "Ru 2.68 0.00 0.00", "Ru 1.34 0.00 2.32", "Ru -1.34 0.00 -2.32", "Ru -1.34 0.00 2.32", "Ru 1.34 0.00 -2.32", "Ru 2.69 -2.12 1.55", "Ru 2.69 2.12 1.55", "Ru -2.69 2.12 1.55", "Ru -2.69 -2.12 1.55", "Ru 0.00 -2.12 -3.11", "Ru 0.00 2.12 -3.11"]}}, "run_times": ["PBEsol relaxation of the host alone in the dipole's cell, with a search for lower electronic states, in our DFT code (744 atoms): 293 s on one H200.", "a search of a defect's sites and shapes, with the learned potential PET-OMat, 2 runs (256 to 744 atoms): 39 to 86 s each on 16 vCPUs (AMD EPYC).", "PBEsol relaxation of the defect in the dipole's cell, with a search for lower electronic states, in our DFT code, 6 runs (744 atoms): 222 to 247 s each on one H100.", "PBEsol single point of the host alone in the dipole's cell, on a finer mesh, in our DFT code, 2 runs (744 atoms): 91 to 172 s each on one H200.", "PBEsol single point of the defect in the dipole's cell, on a finer mesh, in our DFT code, which lacked memory, which ended unfinished, 2 runs: 516 to 529 s each on 32 vCPUs (AMD EPYC).", "PBEsol single point of the defect in the dipole's cell, on a finer mesh, in our DFT code, 2 runs (744 atoms): 180 to 181 s each on one H100.", "r²SCAN single point of the defect in the dipole's cell, with a search for lower electronic states, in our DFT code (744 atoms): 380 s on one H100.", "r²SCAN single point of the host alone in the dipole's cell, with a search for lower electronic states, in our DFT code (744 atoms): 313 s on one H200.", "RPBE single point of the defect in the dipole's cell, with a search for lower electronic states, in our DFT code (744 atoms): 202 s on one H100.", "RPBE single point of the host alone in the dipole's cell, with a search for lower electronic states, in our DFT code (744 atoms): 185 s on one H200.", "PBEsol relaxation of the host alone in the perfect supercell, with a search for lower electronic states, in our DFT code (256 atoms): 671 s on 16 vCPUs (AMD EPYC).", "PBEsol relaxation of the defect in the perfect supercell, with a search for lower electronic states, in our DFT code (256 atoms): 756 s on 16 vCPUs (AMD EPYC).", "PBEsol single point of the host alone in the perfect supercell, on a finer mesh, in our DFT code (256 atoms): 28 s on one H200.", "PBEsol single point of the defect in the perfect supercell, on a finer mesh, in our DFT code (256 atoms): 28 s on one H100.", "r²SCAN single point of the defect in the perfect supercell, with a search for lower electronic states, in our DFT code (256 atoms): 39 s on one H100.", "r²SCAN single point of the host alone in the perfect supercell, with a search for lower electronic states, in our DFT code (256 atoms): 1,040 s on 16 vCPUs (AMD EPYC).", "RPBE single point of the defect in the perfect supercell, with a search for lower electronic states, in our DFT code (256 atoms): 24 s on one H100.", "RPBE single point of the host alone in the perfect supercell, with a search for lower electronic states, in our DFT code (256 atoms): 582 s on 16 vCPUs (AMD EPYC)."]}